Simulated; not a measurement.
{"formula": "MgV2O2F8", "space_group": "C2/m", "property": "phonon spectrum", "method": {"name": "harmonic phonons by finite displacements in r²SCAN+rVV10", "program": "The DFT code for the forces and phonopy 4.13 for the interpolation, with our own scripts for the force constants and sums", "known_error": "In our tests of r²SCAN on insulators without moments, the highest optical frequency at Γ, without any longitudinal shift, was typically 1.3% from the measured one (91 crystals) and the entropy at 298 K 1.2% (62), with nine in ten within about 6 and 4%, but one soft polar mode was 30% too low."}, "notes": ["The force constants are from frozen waves at 6 distinct wavevectors, on a superlattice that is at least 10 Å across.", "The LO–TO splitting is from Born charges and ε∞ found by perturbation theory with r²SCAN.", "The optical frequencies at Γ are without the shift of the longitudinal modes.", "The sums over the modes are given whether or not the crystal survives to each temperature, and leave out anharmonicity and thermal expansion.", "An instability between the calculated wavevectors could be missed, as could a weak one to a uniform strain.", "The Debye temperature is that of a Debye spectrum with the same mean frequency, and can lie far from the usual one, which rests on the sound waves.", "Wavevectors q are in the reciprocal axes of the conventional cell.", "The remaining notes are on the crystal's structure and ground state.", "In our tests on thirteen oxides of pentavalent V, the gap in r²SCAN was from 13% narrower than the measured one to 30% wider, and more often wider."], "caution": "Some of these results are doubtful; see the notes after them.", "structure": {"cell": {"a": 8.445, "b": 6.393, "c": 7.465, "beta": 117.15}, "sites": [["Mg", "2a", 0, 0, 0], ["V", "4i", 0.3114, 0, 0.7783], ["O", "4i", 0.2315, 0, 0.5455], ["F", "4i", 0.1139, 0, 0.8197], ["F", "4i", 0.452, 0, 0.138], ["F", "8j", 0.1686, 0.2191, 0.1657]], "relaxed_in": "r²SCAN+rVV10", "starting_structure": "a guess, made by putting other elements into another crystal's structure, and relaxing or resizing it with learned potentials"}, "values": {"has_imaginary_modes": false, "highest_frequency_cm-1": 1144, "optical_frequencies_at_gamma_cm-1": [39, 110, 114, 132, 138, 140, 145, 167, 172, 208, 224, 234, 239, 251, 275, 279, 288, 317, 340, 350, 351, 355, 358, 366, 400, 435, 494, 518, 583, 600, 629, 635, 658, 663, 1109, 1129], "highest_longitudinal_frequency_at_gamma_cm-1": 1144, "frequencies_at_zone_boundary_cm-1": {"q = (0, 0, 1/2)": [22, 24, 52, 54, 106, 110, 132, 133, 135, 140, 173, 176, 209, 226, 235, 236, 251, 275, 276, 296, 324, 335, 349, 350, 353, 362, 373, 420, 436, 494, 518, 581, 601, 630, 634, 668, 683, 1130, 1142], "q = (1/2, 1/2, 1/2)": [45, 78, 84, 92, 104, 106, 130, 139, 154, 163, 169, 175, 206, 224, 234, 256, 257, 271, 274, 297, 303, 334, 339, 348, 356, 370, 373, 414, 428, 502, 521, 598, 613, 644, 649, 659, 721, 1116, 1125], "q = (1/2, 1/2, 0)": [48, 77, 88, 99, 103, 107, 130, 132, 152, 167, 174, 176, 206, 223, 235, 251, 259, 271, 272, 296, 306, 331, 341, 353, 358, 368, 370, 403, 431, 501, 519, 601, 612, 645, 650, 668, 730, 1115, 1124], "q = (1, 0, 1/2)": [56, 65, 100, 104, 130, 131, 136, 143, 151, 158, 169, 187, 198, 220, 224, 234, 254, 277, 280, 296, 300, 318, 341, 345, 357, 360, 373, 409, 439, 530, 576, 581, 610, 638, 646, 671, 684, 1110, 1123], "q = (1, 0, 0)": [60, 70, 106, 112, 116, 117, 139, 142, 151, 157, 172, 184, 194, 222, 224, 232, 255, 278, 281, 298, 304, 316, 341, 352, 354, 357, 377, 404, 442, 531, 577, 578, 614, 628, 653, 673, 674, 1118, 1120]}, "dispersion_cm-1": {"(ζ, 0, 0)": {"ζ = 0": [0, 0, 0, 39, 110, 114, 132, 138, 141, 145, 167, 172, 211, 234, 238, 239, 251, 279, 279, 288, 318, 340, 350, 351, 355, 358, 389, 412, 435, 494, 521, 583, 600, 635, 649, 663, 738, 1117, 1129], "ζ = 1/2*": [39, 45, 79, 81, 110, 128, 137, 138, 147, 151, 166, 172, 212, 226, 234, 234, 252, 260, 288, 294, 314, 331, 342, 343, 357, 360, 395, 400, 436, 510, 547, 580, 610, 632, 651, 664, 713, 1117, 1127], "ζ = 1": [60, 70, 106, 112, 116, 117, 139, 142, 151, 157, 172, 184, 194, 222, 224, 232, 255, 278, 281, 298, 304, 316, 341, 352, 354, 357, 377, 404, 442, 531, 577, 578, 614, 628, 653, 673, 674, 1118, 1120]}, "(0, ζ, 0)": {"ζ = 0": [0, 0, 0, 39, 112, 114, 132, 138, 140, 148, 167, 172, 208, 224, 234, 239, 270, 275, 279, 317, 320, 340, 350, 351, 355, 358, 366, 400, 447, 494, 518, 583, 629, 635, 658, 663, 731, 1109, 1129], "ζ = 1/2*": [46, 75, 88, 99, 103, 115, 122, 132, 148, 163, 172, 183, 204, 219, 235, 264, 265, 271, 281, 281, 307, 330, 342, 345, 356, 369, 385, 396, 425, 503, 513, 613, 636, 644, 649, 664, 714, 1112, 1124], "ζ = 1": [60, 70, 106, 112, 116, 117, 139, 142, 151, 157, 172, 184, 194, 222, 224, 232, 255, 278, 281, 298, 304, 316, 341, 352, 354, 357, 377, 404, 442, 531, 577, 578, 614, 628, 653, 673, 674, 1118, 1120]}, "(0, 0, ζ)": {"ζ = 0": [0, 0, 0, 39, 110, 114, 132, 138, 145, 145, 167, 172, 208, 224, 234, 239, 251, 277, 279, 288, 328, 340, 350, 351, 355, 358, 371, 425, 435, 494, 518, 583, 600, 629, 635, 663, 684, 1129, 1144], "ζ = 1/4*": [15, 16, 33, 46, 110, 110, 130, 137, 139, 146, 171, 174, 209, 225, 234, 238, 251, 275, 278, 292, 326, 338, 350, 350, 354, 360, 372, 422, 436, 494, 518, 582, 601, 629, 635, 665, 684, 1130, 1143], "ζ = 1/2": [22, 24, 52, 54, 106, 110, 132, 133, 135, 140, 173, 176, 209, 226, 235, 236, 251, 275, 276, 296, 324, 335, 349, 350, 353, 362, 373, 420, 436, 494, 518, 581, 601, 630, 634, 668, 683, 1130, 1142]}}, "density_of_states": {"bin_width_cm-1": 100, "percent_of_modes": [9, 22, 20, 19, 5, 6, 12, 2, 0, 0, 0, 5]}, "mean_frequency_cm-1": 355, "mean_frequency_by_element_cm-1": {"Mg": 332, "V": 397, "O": 445, "F": 325}, "debye_temperature_of_the_mean_frequency_K": 681, "widest_gap_cm-1": 364, "branch_groups": [{"branches": 29, "range_cm-1": [0, 447], "kinetic_energy_percent": {"F": 61, "O": 15, "V": 13}}, {"branches": 8, "range_cm-1": [494, 745], "kinetic_energy_percent": {"F": 77, "V": 21}}, {"branches": 2, "range_cm-1": [1109, 1144], "kinetic_energy_percent": {"O": 74, "V": 26}}], "zero_point_energy_meV_per_atom": 66.0, "vibrational_free_energy_meV_per_atom": {"50 K": 66, "100 K": 64, "200 K": 53, "298 K": 34, "600 K": -59, "1000 K": -238}, "vibrational_entropy_J_per_K_mol_atoms": {"50 K": 2.0, "100 K": 6.2, "200 K": 14.7, "298 K": 21.7, "600 K": 36.6, "1000 K": 48.7}, "isochoric_heat_capacity_J_per_K_mol_atoms": {"50 K": 3.6, "100 K": 8.9, "200 K": 15.8, "298 K": 19.2, "600 K": 23.0, "1000 K": 24.2}, "isochoric_specific_heat_at_298_K_J_per_g_K": 0.805, "mean_on_site_force_constant_N_per_m": {"Mg": 179, "V": 763, "O": 337, "F": 159}, "rms_displacement_along_one_axis_at_298_K_Å": null, "rms_displacement_along_one_axis_at_0_K_Å": null, "rms_displacement_by_axis_at_298_K_Å": null}, "ground_state": {"method": "r²SCAN+rVV10", "program": "dft", "energy_above_hull_meV_per_atom": 0, "magnetic_order": "none"}, "notes_on_the_results": {"notes": ["No mode is imaginary at the wavevectors that were calculated. Between them the interpolation dips to 13i cm⁻¹ in a few modes, which is probably its own error. Calculated directly at q = (1/3, 0, −1/3), where it gave 11i, the lowest mode is 29 cm⁻¹.", "The zone's boundary is listed only where a wave doubles the cell. The softest mode there has 48% of its kinetic energy on F, 33% on V and 11% on O, and moves the atoms mostly along a.", "The displacements are unsettled and may be far off, and the sums at 50 to 200 K are less sure than the rest, since they rest on the longest waves, which the interpolation makes too soft.", "The dispersion's lines are in the reciprocal axes of the conventional cell, and run from Γ up to the wave that doubles the primitive cell. A point with * is interpolated, which is least sure for the lowest branches, and can make a real mode imaginary. At ζ = 0 the longitudinal modes have their shift for that direction. Here the interpolation may well make the lowest modes too soft."]}, "run_times": {"this_property": ["r²SCAN+rVV10 single point, 28 runs (13 atoms, 72 k-points): 10 to 20 s each on 4 vCPUs (AMD EPYC), summing to 7.1 min.", "r²SCAN+rVV10 single point, 93 runs: from 8 s (26 atoms, 36 k-points) to 35 s (78 atoms, 12 k-points) on 16 vCPUs, summing to 21 min.", "r²SCAN DFPT permittivity and Born charges with their ground state (13 atoms, 60 k-points, further k-points of its own for the field's response): 13 s on 16 vCPUs (AMD EPYC).", "phonopy, phonon spectrum and thermal properties from given force constants (13 atoms): 7 s on 4 vCPUs (AMD EPYC).", "phonopy, phonon density of states from given force constants (13 atoms): 4 s on 4 vCPUs (AMD EPYC).", "phonopy, phonon dispersion from given force constants (13 atoms): 2 s on 4 vCPUs (AMD EPYC).", "Together these used 6.1 vCPU-hours."]}}